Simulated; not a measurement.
{"series": "In clusters on Ru(0001)", "what_changes": "the number of atoms", "about": "These values are gathered from the members' own records, and the series may have further members that aren't given here. A pair of members is compared in the methods that have both. The methods disagree on it if two put it in opposite orders, each by more than any stated margin, and it's otherwise too close to tell if one is within that margin. Signs are counted likewise. A percentage is null where the mean size is within the margin. Agreement between methods doesn't show that they're right.", "quantities": [{"quantity": "binding of the last atom, against a lone adatom, in eV", "methods_and_checks": ["Slab DFT in our DFT code, on the lowest flat and heaped clusters that a search with learned potentials and DFT found. Each semilocal method relaxed those, and any hybrid's or VASP's values are single points. A positive binding is a gain. One that breaks or much stretches a bond of the slab counts as reacted, and is used only where no other was found, or where most clusters react. A cluster is heaped if an atom sits on top of others, or stands over 1.2 Å above one and clearly further from the slab, so an upright one counts. Any other is called flat, and can be tilted, puckered or even three-dimensional. Either may be a saddle. This method missed our own marks against measurements. In r²SCAN+rVV10, dimers' binding on metals had a median error of 47% (0.09 eV; always guessing the measured median gives 34%), too strong in 6 of 14, with the right sign in 10 of 11 changes over 0.1 eV. Lone atoms' binding, nearly all on metals, had a median error of 26% (0.53 eV; always guessing the measured median gives 15%), too strong in 21 of 26, with the right sign in 48 of 62 changes over 0.1 eV. Whether the flat cluster of six is the lower gave the observed wetting in 50 of 59 pairs, and wrongly said 'wets' in 9 and 'does not wet' in 0, while guessing that metals alone are wetted gets 50. No nitride, silica or passivated face was among these. The search can miss a form's lowest cluster, and the slab, its mesh or a sheet's cell can be too small. A search of twice the effort from another seed, on 25 random pairs whose surface mostly stays intact, ended over 0.1 eV lower for 8 of 129 structures and as much higher for 1 (by at most 1.2 eV, or 11% of that one's binding against free atoms). It found 6 forms that the first hadn't, and missed 3. With a denser mesh (and a metal one layer thicker) or a wider sheet, the binding per atom of 12 clusters of four against free atoms moved by at most 0.09 eV (2%). Heaped less flat moved by at most 0.11 eV (10% of its mean size), but for one case whose new search missed the lowest heap, by 2.0 eV."], "members": [{"member": "2 atoms", "note": "Its own record lists doubts.", "r²SCAN+rVV10": 0.05, "RPBE": 0.02, "PBEsol": 0.07}, {"member": "3 atoms", "note": "Its own record lists doubts.", "r²SCAN+rVV10": 0.26, "RPBE": 0.11, "PBEsol": 0.28}, {"member": "4 atoms", "note": "Its own record lists doubts.", "r²SCAN+rVV10": 0.11, "RPBE": 0.01, "PBEsol": 0.11}, {"member": "5 atoms", "note": "Its own record lists doubts.", "r²SCAN+rVV10": 0.23, "RPBE": 0.07, "PBEsol": 0.19}, {"member": "6 atoms", "note": "Its own record lists doubts.", "r²SCAN+rVV10": 0.39, "RPBE": 0.2, "PBEsol": 0.41}], "agreement": {"margin": 0.05, "all methods": {"on_each_member's_sign": {"agree": 3, "disagree": 0, "too_close_to_tell": 2}, "on_each_pair's_order": {"agree": 7, "disagree": 0, "too_close_to_tell": 3}}, "RPBE against r²SCAN+rVV10": {"on_each_member's_sign": {"agree": 3, "disagree": 0, "too_close_to_tell": 2}, "on_each_pair's_order": {"agree": 7, "disagree": 0, "too_close_to_tell": 3}, "mean_difference": -0.126, "mean_absolute_difference_as_percent_of_the_mean_size": 60.6, "mean_absolute_difference_in_changes_between_members_as_percent_of_their_mean_size": 45.8}, "PBEsol against r²SCAN+rVV10": {"on_each_member's_sign": {"agree": 4, "disagree": 0, "too_close_to_tell": 1}, "on_each_pair's_order": {"agree": 8, "disagree": 0, "too_close_to_tell": 2}, "mean_difference": 0.004, "mean_absolute_difference_as_percent_of_the_mean_size": 9.6, "mean_absolute_difference_in_changes_between_members_as_percent_of_their_mean_size": 16.9}}}, {"quantity": "heaped less flat, for the whole cluster (positive if flat is lower), in eV", "methods_and_checks": ["Slab DFT in our DFT code, on the lowest flat and heaped clusters that a search with learned potentials and DFT found. Each semilocal method relaxed those, and any hybrid's or VASP's values are single points. A positive binding is a gain. One that breaks or much stretches a bond of the slab counts as reacted, and is used only where no other was found, or where most clusters react. A cluster is heaped if an atom sits on top of others, or stands over 1.2 Å above one and clearly further from the slab, so an upright one counts. Any other is called flat, and can be tilted, puckered or even three-dimensional. Either may be a saddle. This method missed our own marks against measurements. In r²SCAN+rVV10, dimers' binding on metals had a median error of 47% (0.09 eV; always guessing the measured median gives 34%), too strong in 6 of 14, with the right sign in 10 of 11 changes over 0.1 eV. Lone atoms' binding, nearly all on metals, had a median error of 26% (0.53 eV; always guessing the measured median gives 15%), too strong in 21 of 26, with the right sign in 48 of 62 changes over 0.1 eV. Whether the flat cluster of six is the lower gave the observed wetting in 50 of 59 pairs, and wrongly said 'wets' in 9 and 'does not wet' in 0, while guessing that metals alone are wetted gets 50. No nitride, silica or passivated face was among these. The search can miss a form's lowest cluster, and the slab, its mesh or a sheet's cell can be too small. A search of twice the effort from another seed, on 25 random pairs whose surface mostly stays intact, ended over 0.1 eV lower for 8 of 129 structures and as much higher for 1 (by at most 1.2 eV, or 11% of that one's binding against free atoms). It found 6 forms that the first hadn't, and missed 3. With a denser mesh (and a metal one layer thicker) or a wider sheet, the binding per atom of 12 clusters of four against free atoms moved by at most 0.09 eV (2%). Heaped less flat moved by at most 0.11 eV (10% of its mean size), but for one case whose new search missed the lowest heap, by 2.0 eV."], "members": [{"member": "4 atoms", "note": "Its own record lists doubts.", "r²SCAN+rVV10": 1.18, "RPBE": 0.81, "PBEsol": 1.15}, {"member": "5 atoms", "note": "Its own record lists doubts.", "r²SCAN+rVV10": 0.9, "RPBE": 0.66, "PBEsol": 0.85}, {"member": "6 atoms", "note": "Its own record lists doubts.", "r²SCAN+rVV10": 1.38, "RPBE": 0.96, "PBEsol": 1.33}], "agreement": {"margin": 0.05, "all methods": {"on_each_member's_sign": {"agree": 3, "disagree": 0}, "on_each_pair's_order": {"agree": 3, "disagree": 0}}, "RPBE against r²SCAN+rVV10": {"on_each_member's_sign": {"agree": 3, "disagree": 0}, "on_each_pair's_order": {"agree": 3, "disagree": 0}, "mean_difference": -0.343, "mean_absolute_difference_as_percent_of_the_mean_size": 29.8, "mean_absolute_difference_in_changes_between_members_as_percent_of_their_mean_size": 37.5}, "PBEsol against r²SCAN+rVV10": {"on_each_member's_sign": {"agree": 3, "disagree": 0}, "on_each_pair's_order": {"agree": 3, "disagree": 0}, "mean_difference": -0.0433, "mean_absolute_difference_as_percent_of_the_mean_size": 3.8, "mean_absolute_difference_in_changes_between_members_as_percent_of_their_mean_size": 4.2}}}]}